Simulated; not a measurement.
{"material": "I-42d AgInS₂(110) on Pnma GeS(100)", "family": "junctions of semiconductors and insulators", "design": {"substrate": "GeS", "film": "AgInS2", "fit": 1}, "method": "One abrupt interface between two stoichiometric slabs in vacuum, at 0 K, with the film strained to the substrate. Indices are on the axes of each space group's standard setting. Each crystal was relaxed beforehand in r²SCAN+rVV10 in VASP. The learned potential PET-MAD ranked its faces and endings, and with D3 chose the arrangement, and but for magnetic metals and some other magnets set the film's thinning and inner displacements and each slab's far face, which DFT holds as they are. r²SCAN+rVV10 in our DFT code (PAW, 480 eV, dipole correction) relaxed up to 6 Å on each side of the interface, and the same atoms of each slab alone, for up to three pairs of endings. The values are those of the pair with the highest work of separation less the cost of its two cuts, which is the potential's less what the bare slabs gain in DFT. Band edges are those of the unstrained bulk crystals in HSE06, plus any spin–orbit shift from r²SCAN in VASP, lined up by the atoms' potentials in each slab's middle, and followed to the interface along any field there.", "check_against_measurements": {"summary": "The valence offsets were compared with published measurements on 103 pairs, whatever face was measured, and the conduction offsets on 40, many of them derived from measured gaps. They were 0.91 and 0.93 eV off (root mean square). Half of the valence offsets were within 0.38 eV, but 19 missed by over 1 eV, and the worst by 3.9 eV. Sorted afterwards, those with a face that is said to be made neutral by a partly filled plane, or with a warning of a field, did no better than predicting no change, and those with a gap of over 6 eV were about 1.2 eV off. The work and the dipole are unchecked. About a fifth of the library was added after this comparison: most of its magnets, ordered alloys and semimetals, every crystal of over 24 atoms, and those with Pr, Nd or a noble gas.", "properties": {"valence offset": {"bar": "missed, with a mean error in a change of 0.92 eV, against a bar of 0.35 and 1.76 for predicting no change", "least_change_taken_as_resolved": "0.95 eV"}, "conduction offset": {"bar": "missed, with a mean error in a change of 0.70 eV, against a bar of 0.35 and 1.42 for predicting no change", "least_change_taken_as_resolved": "0.95 eV"}}}, "known_limit": "Our DFT code often warns that a k-mesh, which is shifted off Γ, lacks the crystal's symmetry. For 107 bulk crystals with that warning, the HSE06 gaps were within 0.1 eV of VASP's. Its effect on the slabs is untested.", "warnings": ["Nothing tests how far the two crystals would react in time, or whether this interface could be grown. Other faces, endings or oxygen contents can give very different values."], "substrate": {"formula": "GeS", "space_group": "Pnma", "lattice_lengths_A": [10.519, 3.602, 4.409], "face": "(100)", "cells_in_the_ending": 1, "outer_planes_before_relaxing": "GeS, GeS at 2.5 Å", "on_the_relaxed_bare_face": "each element's outermost atom lies at a depth of 0.0 Å for Ge and 0.3 Å for S", "hse06_gap_eV": 1.69, "r2scan_rvv10_gap_without_spin_orbit_coupling_eV": 1.3, "spin_orbit_coupling_included": true, "bare_ionisation_energy_eV": 5.16, "bare_electron_affinity_eV": 3.47}, "film": {"formula": "AgInS2", "space_group": "I-42d", "lattice_lengths_A": [5.877, 5.877, 11.228], "face": "(110)", "cells_in_the_ending": 1, "outer_planes_before_relaxing": "AgInS₂, AgInS₂ at 2.1 Å", "on_the_relaxed_bare_face": "each element's outermost atom lies at a depth of 0.0 Å for S, 0.9 Å for In and 1.0 Å for Ag", "note": "The lattice lengths are the unstrained crystal's, and the bare levels the strained film's.", "hse06_gap_eV": 1.45, "r2scan_rvv10_gap_without_spin_orbit_coupling_eV": 0.78, "spin_orbit_coupling_included": true, "bare_ionisation_energy_eV": 6.32, "bare_electron_affinity_eV": 4.86}, "fit": "2 cells of AgInS₂(110) on 6 of GeS(100), with [1-1-1] along [010], in 95.3 Å² and 208 atoms; the film is strained by +4.2% and −2.0% in the plane and −1.0% along its normal", "values": {"valence_offset_eV": -0.59, "conduction_offset_eV": -0.82, "work_of_separation_J_per_m2": 0.34, "shortest_distance_across_A": 2.73, "interface_dipole_eV": 0.57, "alignment": "staggered (type II), with the lower conduction edge in AgInS₂ and the higher valence edge in GeS"}, "standard_errors": {}, "definitions": {"valence_offset_eV": "The film's valence edge less the substrate's.", "conduction_offset_eV": "The film's conduction edge less the substrate's.", "work_of_separation_J_per_m2": "The energy to part the interface into two relaxed slabs, with the film still strained.", "shortest_distance_across_A": "The shortest distance between an atom of the substrate and one of the film.", "interface_dipole_eV": "How far joining raises the film's levels against the substrate's, from where a common vacuum level puts them."}, "search": ["the learned potential PET-MAD, with D3's dispersion, relaxed 32 placings, and has a work of separation of 0.33 J/m² for this one", "GeS ends, before relaxing and in one cell of its face, in GeS, GeS at 2.5 Å", "AgInS₂ ends, before relaxing and in one cell of its face, in AgInS₂, AgInS₂ at 2.1 Å"], "other_endings": [], "bonding": "shortest distance across 2.73 Å (S–Ge, the film's atom first); contacts within 1.17 times their covalent radii and 0.7 Å of both atoms' shortest: In–Ge 1.0 per nm² at 2.79 Å", "structure": {"cell_A": [[-7.204, 0.0, 0.0], [-3.602, -13.228, 0.0], [0.0, 0.0, 61.44]], "symbols": "Ge S S Ge Ge S S Ge Ge S S Ge Ge S S Ge Ge S S Ge Ge S S Ge Ge S S Ge Ge S S Ge Ge S S Ge Ge S S Ge Ge S S Ge Ge S S Ge Ge S S Ge Ge S S Ge Ge S S Ge Ge S S Ge Ge S S Ge Ge S S Ge Ge S S Ge Ge S S Ge Ge S S Ge Ge S S Ge Ge S S Ge Ge S S Ge Ge S S Ge Ge S S Ge Ge S S Ge Ge S S Ge Ge S S Ge Ge S S Ge S Ag In S S Ag In S S Ag In S S Ag In S S Ag In S S Ag In S S Ag In S S Ag In S S Ag In S S Ag In S S Ag In S S Ag In S S Ag In S S Ag In S S Ag In S S Ag In S S Ag In S S Ag In S S Ag In S S Ag In S S Ag In S S Ag In S", "substrate_atoms": 120, "positions_from_the_learned_potential_A": [[-4.5, -6.17, 6.87], [-6.3, -4.57, 7.18], [-4.5, -6.76, 9.22], [-6.3, -8.36, 9.52], [-4.5, -4.99, 12.24], [-6.3, -6.58, 12.53], [-4.5, -8.79, 14.6], [-6.3, -7.19, 14.9], [-4.5, -6.03, 17.5], [-6.3, -4.44, 17.79], [-4.5, -6.64, 19.86], [-6.3, -8.24, 20.16], [-4.5, -4.99, 22.76], [-6.3, -6.58, 23.05], [-4.5, -8.79, 25.12], [-6.3, -7.19, 25.42], [-4.52, -6.15, 28.17], [-6.31, -4.55, 28.46], [-4.5, -6.79, 30.54], [-6.35, -8.15, 30.77], [-4.5, -1.76, 6.87], [-6.3, -0.16, 7.18], [-4.5, -2.35, 9.22], [-6.3, -3.95, 9.52], [-4.5, -0.58, 12.24], [-6.3, -2.17, 12.53], [-4.5, -4.38, 14.6], [-6.3, -2.78, 14.9], [-4.5, -1.63, 17.5], [-6.3, -0.03, 17.79], [-4.5, -2.24, 19.86], [-6.3, -3.83, 20.16], [-4.5, -0.58, 22.76], [-6.3, -2.17, 23.05], [-4.5, -4.38, 25.12], [-6.3, -2.78, 25.42], [-4.47, -1.66, 28.04], [-6.3, -0.07, 28.43], [-4.46, -2.23, 30.35], [-6.22, -3.86, 30.83], [-8.11, -6.17, 6.87], [-2.7, -4.57, 7.18], [-8.1, -6.76, 9.22], [-2.7, -8.36, 9.52], [-8.1, -4.99, 12.24], [-2.7, -6.58, 12.53], [-8.1, -8.79, 14.6], [-2.7, -7.19, 14.9], [-8.1, -6.03, 17.5], [-2.7, -4.44, 17.79], [-8.1, -6.64, 19.86], [-2.7, -8.24, 20.16], [-8.1, -4.99, 22.76], [-2.7, -6.58, 23.05], [-8.1, -8.79, 25.12], [-2.7, -7.19, 25.42], [-8.11, -6.16, 28.23], [-2.7, -4.56, 28.49], [-8.13, -6.73, 30.63], [-2.77, -8.57, 30.89], [-0.9, -1.76, 6.87], [-2.7, -0.16, 7.18], [-0.9, -2.35, 9.22], [-2.7, -3.95, 9.52], [-0.9, -0.58, 12.24], [-2.7, -2.17, 12.53], [-8.1, -4.38, 14.6], [-2.7, -2.78, 14.9], [-0.9, -1.63, 17.5], [-2.7, -0.03, 17.79], [-0.9, -2.24, 19.86], [-2.7, -3.83, 20.16], [-0.9, -0.58, 22.76], [-2.7, -2.17, 23.05], [-8.1, -4.38, 25.12], [-2.7, -2.78, 25.42], [-0.88, -1.69, 28.18], [-2.67, -0.08, 28.35], [-0.9, -2.32, 30.57], [-2.75, -3.86, 30.81], [-4.5, -10.58, 6.87], [-6.3, -8.98, 7.18], [-4.5, -11.17, 9.22], [-6.3, -12.77, 9.52], [-4.5, -9.4, 12.24], [-6.3, -10.99, 12.53], [-4.5, -13.2, 14.6], [-6.3, -11.6, 14.9], [-4.5, -10.44, 17.5], [-6.3, -8.85, 17.79], [-4.5, -11.05, 19.86], [-6.3, -12.65, 20.16], [-4.5, -9.4, 22.76], [-6.3, -10.99, 23.05], [-4.5, -13.2, 25.12], [-6.3, -11.6, 25.42], [-4.48, -10.52, 28.13], [-6.33, -8.92, 28.55], [-4.47, -11.06, 30.49], [-6.29, -12.73, 30.78], [-8.11, -10.58, 6.87], [-2.7, -8.98, 7.18], [-8.1, -11.17, 9.22], [-9.9, -12.77, 9.52], [-8.1, -9.4, 12.24], [-9.91, -10.99, 12.53], [-8.1, -13.2, 14.6], [-9.91, -11.6, 14.9], [-8.1, -10.44, 17.5], [-2.7, -8.85, 17.79], [-8.1, -11.05, 19.86], [-9.91, -12.65, 20.16], [-8.1, -9.4, 22.76], [-9.91, -10.99, 23.05], [-8.1, -13.2, 25.12], [-9.91, -11.6, 25.42], [-8.14, -10.53, 28.14], [-2.7, -8.94, 28.27], [-8.12, -11.1, 30.51], [-9.9, -12.7, 30.81], [-3.54, -8.15, 54.57], [-5.57, -9.03, 53.55], [-8.46, -12.67, 53.56], [-6.36, -11.51, 54.05], [-10.0, -11.44, 52.09], [-2.69, -8.79, 52.28], [-5.11, -12.33, 52.11], [-7.32, -8.17, 51.98], [-6.27, -11.51, 50.05], [-8.68, -12.3, 50.05], [-6.11, -9.04, 50.0], [-3.74, -8.24, 49.98], [-7.33, -8.26, 47.99], [-5.12, -12.32, 47.93], [-2.49, -9.04, 47.98], [-9.91, -11.5, 47.92], [-3.6, -8.2, 45.94], [-6.02, -9.01, 45.93], [-8.79, -12.34, 45.88], [-6.43, -11.56, 45.87], [-10.03, -11.57, 43.88], [-9.62, -9.02, 43.82], [-5.19, -12.35, 43.87], [-7.21, -8.2, 43.81], [-6.31, -11.5, 41.82], [-8.72, -12.32, 41.81], [-6.09, -9.04, 41.76], [-3.72, -8.26, 41.75], [-7.33, -8.26, 39.76], [-5.12, -12.32, 39.7], [-2.49, -9.04, 39.75], [-9.91, -11.5, 39.69], [-3.6, -8.21, 37.69], [-6.04, -8.94, 37.64], [-8.82, -12.32, 37.64], [-6.46, -11.52, 37.67], [-10.05, -11.54, 35.63], [-9.56, -8.95, 35.58], [-5.23, -12.27, 35.67], [-7.12, -8.33, 35.37], [-6.36, -11.56, 33.6], [-3.1, -6.03, 34.03], [-5.88, -9.14, 33.32], [-3.56, -8.38, 33.43], [-5.34, -1.54, 54.57], [-7.37, -2.42, 53.55], [-3.06, -6.05, 53.56], [-8.16, -4.9, 54.05], [-4.59, -4.82, 52.09], [-4.49, -2.18, 52.28], [-6.91, -5.72, 52.11], [-1.91, -1.55, 51.98], [-8.07, -4.89, 50.05], [-3.27, -5.69, 50.05], [-0.71, -2.43, 50.0], [-5.54, -1.63, 49.98], [-1.92, -1.65, 47.99], [-6.92, -5.71, 47.93], [-4.29, -2.42, 47.98], [-4.51, -4.89, 47.92], [-5.41, -1.58, 45.94], [-7.82, -2.4, 45.93], [-3.39, -5.73, 45.88], [-8.23, -4.95, 45.87], [-4.62, -4.95, 43.88], [-4.22, -2.4, 43.82], [-6.99, -5.73, 43.87], [-1.81, -1.58, 43.81], [-8.11, -4.89, 41.82], [-3.31, -5.7, 41.81], [-0.69, -2.42, 41.76], [-5.53, -1.64, 41.75], [-1.92, -1.65, 39.76], [-6.92, -5.71, 39.7], [-4.29, -2.42, 39.75], [-4.51, -4.89, 39.69], [-5.48, -1.56, 37.75], [-7.85, -2.49, 37.67], [-3.38, -5.74, 37.66], [-8.2, -5.02, 37.61], [-4.65, -4.93, 35.7], [-4.49, -2.31, 35.56], [-6.95, -5.89, 35.63], [-2.01, -1.51, 35.69], [-8.09, -4.9, 33.68], [-8.58, -12.75, 33.92], [-7.61, -2.58, 34.24], [-5.53, -1.85, 33.35]], "relaxed_positions_A": [[-4.5, -6.17, 6.87], [-6.3, -4.57, 7.18], [-4.5, -6.76, 9.22], [-6.3, -8.36, 9.52], [-4.5, -4.99, 12.24], [-6.3, -6.58, 12.53], [-4.5, -8.79, 14.6], [-6.3, -7.19, 14.9], [-4.5, -6.03, 17.5], [-6.3, -4.44, 17.79], [-4.5, -6.64, 19.86], [-6.3, -8.24, 20.16], [-4.5, -4.99, 22.76], [-6.3, -6.58, 23.05], [-4.5, -8.79, 25.12], [-6.3, -7.19, 25.42], [-4.51, -6.15, 28.15], [-6.3, -4.54, 28.45], [-4.49, -6.78, 30.54], [-6.35, -8.15, 30.77], [-4.5, -1.76, 6.87], [-6.3, -0.16, 7.18], [-4.5, -2.35, 9.22], [-6.3, -3.95, 9.52], [-4.5, -0.58, 12.24], [-6.3, -2.17, 12.53], [-4.5, -4.38, 14.6], [-6.3, -2.78, 14.9], [-4.5, -1.63, 17.5], [-6.3, -0.03, 17.79], [-4.5, -2.24, 19.86], [-6.3, -3.83, 20.16], [-4.5, -0.58, 22.76], [-6.3, -2.17, 23.05], [-4.5, -4.38, 25.12], [-6.3, -2.78, 25.42], [-4.48, -1.64, 28.0], [-6.31, -0.07, 28.41], [-4.46, -2.23, 30.32], [-6.21, -3.85, 30.8], [-8.11, -6.17, 6.87], [-2.7, -4.57, 7.18], [-8.1, -6.76, 9.22], [-2.7, -8.36, 9.52], [-8.1, -4.99, 12.24], [-2.7, -6.58, 12.53], [-8.1, -8.79, 14.6], [-2.7, -7.19, 14.9], [-8.1, -6.03, 17.5], [-2.7, -4.44, 17.79], [-8.1, -6.64, 19.86], [-2.7, -8.24, 20.16], [-8.1, -4.99, 22.76], [-2.7, -6.58, 23.05], [-8.1, -8.79, 25.12], [-2.7, -7.19, 25.42], [-8.1, -6.15, 28.19], [-2.7, -4.56, 28.46], [-8.13, -6.71, 30.6], [-2.74, -8.5, 30.83], [-0.9, -1.76, 6.87], [-2.7, -0.16, 7.18], [-0.9, -2.35, 9.22], [-2.7, -3.95, 9.52], [-0.9, -0.58, 12.24], [-2.7, -2.17, 12.53], [-8.1, -4.38, 14.6], [-2.7, -2.78, 14.9], [-0.9, -1.63, 17.5], [-2.7, -0.03, 17.79], [-0.9, -2.24, 19.86], [-2.7, -3.83, 20.16], [-0.9, -0.58, 22.76], [-2.7, -2.17, 23.05], [-8.1, -4.38, 25.12], [-2.7, -2.78, 25.42], [-0.89, -1.68, 28.16], [-2.66, -0.06, 28.34], [-0.89, -2.32, 30.57], [-2.75, -3.86, 30.78], [-4.5, -10.58, 6.87], [-6.3, -8.98, 7.18], [-4.5, -11.17, 9.22], [-6.3, -12.77, 9.52], [-4.5, -9.4, 12.24], [-6.3, -10.99, 12.53], [-4.5, -13.2, 14.6], [-6.3, -11.6, 14.9], [-4.5, -10.44, 17.5], [-6.3, -8.85, 17.79], [-4.5, -11.05, 19.86], [-6.3, -12.65, 20.16], [-4.5, -9.4, 22.76], [-6.3, -10.99, 23.05], [-4.5, -13.2, 25.12], [-6.3, -11.6, 25.42], [-4.49, -10.51, 28.12], [-6.33, -8.92, 28.56], [-4.48, -11.08, 30.47], [-6.28, -12.73, 30.75], [-8.11, -10.58, 6.87], [-2.7, -8.98, 7.18], [-8.1, -11.17, 9.22], [-9.9, -12.77, 9.52], [-8.1, -9.4, 12.24], [-9.91, -10.99, 12.53], [-8.1, -13.2, 14.6], [-9.91, -11.6, 14.9], [-8.1, -10.44, 17.5], [-2.7, -8.85, 17.79], [-8.1, -11.05, 19.86], [-9.91, -12.65, 20.16], [-8.1, -9.4, 22.76], [-9.91, -10.99, 23.05], [-8.1, -13.2, 25.12], [-9.91, -11.6, 25.42], [-8.13, -10.52, 28.13], [-2.7, -8.93, 28.28], [-8.1, -11.13, 30.5], [-9.9, -12.71, 30.77], [-3.55, -8.15, 54.56], [-5.58, -9.03, 53.55], [-8.47, -12.67, 53.56], [-6.37, -11.52, 54.05], [-10.01, -11.44, 52.08], [-2.7, -8.79, 52.27], [-5.12, -12.33, 52.11], [-7.33, -8.17, 51.98], [-6.28, -11.51, 50.05], [-8.69, -12.3, 50.05], [-6.12, -9.04, 49.99], [-3.75, -8.24, 49.98], [-7.34, -8.26, 47.99], [-5.13, -12.32, 47.93], [-2.5, -9.04, 47.98], [-9.92, -11.51, 47.92], [-3.62, -8.2, 45.94], [-6.03, -9.01, 45.92], [-8.8, -12.35, 45.87], [-6.44, -11.57, 45.86], [-10.04, -11.57, 43.87], [-9.63, -9.02, 43.81], [-5.2, -12.35, 43.86], [-7.22, -8.2, 43.81], [-6.32, -11.51, 41.82], [-8.73, -12.32, 41.81], [-6.1, -9.04, 41.76], [-3.74, -8.26, 41.75], [-7.34, -8.26, 39.76], [-5.13, -12.32, 39.7], [-2.5, -9.04, 39.75], [-9.92, -11.51, 39.69], [-3.6, -8.21, 37.69], [-6.04, -8.96, 37.64], [-8.82, -12.33, 37.64], [-6.46, -11.53, 37.66], [-10.05, -11.53, 35.64], [-9.58, -8.94, 35.56], [-5.22, -12.27, 35.64], [-7.13, -8.3, 35.39], [-6.36, -11.55, 33.58], [-3.12, -6.02, 34.01], [-5.89, -9.11, 33.34], [-3.57, -8.37, 33.43], [-5.35, -1.54, 54.56], [-7.38, -2.42, 53.55], [-3.07, -6.06, 53.56], [-8.18, -4.9, 54.05], [-4.61, -4.83, 52.08], [-4.5, -2.18, 52.27], [-6.92, -5.72, 52.11], [-1.93, -1.56, 51.98], [-8.09, -4.9, 50.05], [-3.28, -5.69, 50.05], [-0.72, -2.43, 49.99], [-5.55, -1.63, 49.98], [-1.94, -1.65, 47.99], [-6.93, -5.71, 47.93], [-4.3, -2.43, 47.98], [-4.52, -4.89, 47.92], [-5.42, -1.58, 45.94], [-7.83, -2.4, 45.92], [-3.4, -5.73, 45.87], [-8.24, -4.95, 45.86], [-4.64, -4.96, 43.87], [-4.23, -2.4, 43.81], [-7.0, -5.73, 43.86], [-1.82, -1.59, 43.81], [-8.12, -4.89, 41.82], [-3.33, -5.71, 41.81], [-0.7, -2.43, 41.76], [-5.54, -1.65, 41.75], [-1.94, -1.65, 39.76], [-6.93, -5.71, 39.7], [-4.3, -2.43, 39.75], [-4.52, -4.89, 39.69], [-5.47, -1.57, 37.75], [-7.87, -2.46, 37.68], [-3.38, -5.74, 37.65], [-8.21, -5.01, 37.61], [-4.65, -4.92, 35.7], [-4.45, -2.31, 35.54], [-6.96, -5.86, 35.62], [-1.99, -1.52, 35.66], [-8.12, -4.89, 33.65], [-8.58, -12.72, 33.92], [-7.61, -2.55, 34.14], [-5.5, -1.83, 33.35]], "largest_force_eV_per_A": 0.042}, "run_times": ["structure search with the learned potential PET-MAD and D3 (208 atoms): 433 s on 16 vCPUs (AMD EPYC).", "r²SCAN+rVV10 potentials and edges of a bulk crystal in our DFT code, 2 runs (8 atoms): 6 to 7 s each on 16 vCPUs (AMD EPYC, Intel Xeon).", "HSE06 band edges of a bulk crystal in our DFT code, 2 runs (8 atoms): 6 to 20 s each on 16 vCPUs (AMD EPYC).", "r²SCAN+rVV10 relaxation of a slab in our DFT code, 3 runs (88 to 208 atoms): 89 to 1,045 s each on 16 vCPUs (AMD EPYC, Intel Xeon).", "r²SCAN+rVV10 single point of a slab in our DFT code (208 atoms): 142 s on 60 vCPUs (AMD EPYC).", "r²SCAN+rVV10 single point of a slab in our DFT code, 2 runs (88 to 120 atoms): 103 to 134 s each on 16 vCPUs (AMD EPYC)."]}